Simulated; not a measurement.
{"reaction": "MoOF4 + Si2H6 → MoH(O)F3 + SiH3SiH2F", "what": "Exchange of ligands in the gas: F on Mo changes places with H on the Si of Si2H6.", "about": "One reaction of two uncharged molecules in the gas. The first is a precursor for atomic layer or chemical vapour deposition, a fragment of one or the product of its earlier exchanges, and the other a co-reactant, etchant, by-product or radical that it may meet. Such reactions run where doses overlap, and are only analogues of those on a surface. The reaction was listed by rule, so the same pair may react faster in another way, and its molecules may never have been made. Each is taken as a monomer, though some, such as BH3 and many of Al's, dimerise. Formulas show which atoms are joined, and no multiple bonds.", "method": {"program": "PySCF 2.15.1, in Gaussian basis sets with density fitting. Elements beyond Kr have scalar-relativistic core potentials, and lighter ones no relativity.", "search": "The learned potential OrbMol-v2 searched each molecule's shapes, conformers and spins. It sought the path from random guesses with the bonds half made, and by drawing the free molecules together, and followed each saddle down on both sides. Isomers of one complex are taken to interconvert freely.", "structures": "The lowest few forms of each molecule and the lowest path's saddles were relaxed in ωB97X-D3(BJ), in def2-TZVP with def2-SVP on C and H. So were that path's intermediates, and the reactants' complex and the deepest one where the potential binds them by over 34 kJ/mol, in one whole spin. That functional also gave the harmonic vibrations (by finite differences), the dipoles, the Mayer bond orders and the Hirshfeld charges, whose free atoms are spherical, spin-restricted Hartree–Fock ones. A structure that is marked as repeated is ωB97X-V's instead, as are its vibrations.", "energies": "Single points on those structures in def2-TZVPD, with no counterpoise correction. ωB97M-V is the main method, and each molecule has the spin that is lowest in it. Open shells are unrestricted, and so is a singlet saddle, pair's complex or molecule with a partly filled d shell, where ωB97X-D3(BJ) finds that lower. Those states were tested for stability only in that functional, from which the others start. The d⁰ molecules of Cr, Ru and Os were tested too, unless a doubt says otherwise, but are taken as open shells only where all four functionals prefer that by 8 kJ/mol or more, since exact exchange favours it. Other singlet molecules are restricted and untested. r²SCAN has no exact exchange, and usually puts barriers too low. Spin–orbit coupling is left out, but for the levels of free O, OH and halogen atoms, which are from separate first-order PBE0 runs in our DFT code.", "CCSD(T)": "On restricted Hartree–Fock orbitals with a frozen core, in def2-TZVPP, plus MP2's change on going to def2-QZVPP. It isn't extrapolated to a complete basis. Transition metals' outer s and p shells, and the d shells of Ga to Br and In to I, are correlated in these valence bases with no counterpoise correction, which overbinds their saddles and complexes (by up to 26 kJ/mol, or 39%, in a few tests in MP2).", "thermal_terms": "Ideal gases at 1 bar, of rigid rotors with unscaled harmonic vibrations, each in one conformer. The entropy of modes under about 100 cm⁻¹ is damped by Grimme's formula. All the methods share these terms.", "rates": "Transition-state theory from the free reactants over each saddle, with Eckart's tunnelling. That is in series with their meeting, as hard spheres 5 Å across, and with the products' parting, by detailed balance with such a meeting (or for a single product, with its falling apart at kT/h). They're forward rates, in the limit of high pressure, with any complex in a steady state. An error of 10 kJ/mol changes one eightfold at 300 °C. The shared entropies' error can be tenfold too, and isn't in the spread."}, "known_errors": ["Against measurements on small molecules, ωB97M-V missed three of our five marks. Its reaction enthalpies are off by 7 kJ/mol on average (8%) in 27 cases with no transition metal, which passed, and by 20 (24%) in 14 with one, which missed. Its 16 rates of abstraction are off threefold on average, which passed. Its 12 other rates are off twentyfold, and their changes between like cases by 106%, which missed. The worst are its only two of transition metals: Ti(NMe2)4 with NH3 is ten million times too slow, for no known reason, and Fe(CO)4 with H2, which changes spin, 20,000 times too fast. Its 20 activation energies are off by 7 kJ/mol (42%), which missed. In that order CCSD(T), which lacks that Ti case, is off by 6%, 16%, elevenfold, eightfold and 21%. Four more cases have no calculated rate. Nearly all the rates are of silanes and germanes, and none is of Mo, W, Ru, Rh or Ir, nor of an exchange between centres, a silylation, an addition to an oxo or a transfer of O.", "In 47 random cases with a rate, most of them small, a separate search from other random starts gave one over ten times higher in 1 (2%), by 300,000 times, and over ten times lower in 2.", "DFT refines only the potential's lowest saddle for a stage, unless that fails. "], "molecules": {"MoOF4": {"spin": "singlet", "reacting_bonds": ["Mo–F 1.84 Å, order 0.90"], "charges_e": ["Mo +1.13"], "dipole_D": 0.24, "symmetry_number": 4}, "Si2H6": {"spin": "singlet", "reacting_bonds": ["Si–H 1.49 Å, order 0.95"], "charges_e": ["Si +0.20"], "dipole_D": 0.0, "symmetry_number": 6}, "MoH(O)F3": {"spin": "singlet", "reacting_bonds": ["Mo–H 1.68 Å, order 0.92"], "charges_e": ["Mo +1.02"], "dipole_D": 0.42, "symmetry_number": 1}, "SiH3SiH2F": {"spin": "singlet", "reacting_bonds": ["Si–F 1.61 Å, order 1.06"], "charges_e": ["Si +0.33"], "dipole_D": 1.31, "symmetry_number": 1}}, "reaction_enthalpy_at_298_K_kJ_mol": {"ωB97M-V": -9.4, "PW6B95-D3(BJ)": -5.1, "PBE0-D3(BJ)": -0.1, "r²SCAN-D4": 13.8, "CCSD(T)": -9.4, "range": "23.2 kJ/mol, of values near zero", "signs": "differ"}, "of_which_zero_point_kJ_mol": 2.0, "reaction_entropy_at_298_K_J_mol_K": 31.7, "ωB97M-V_reaction_free_energy_at_1_bar_kJ_mol": {"100 °C": -21.2, "200 °C": -24.3, "300 °C": -27.2, "400 °C": -30.2}, "paths": [{"whole_spin": "singlet", "tries": 192, "path": "The lowest found. A lower one may exist.", "stages": [{"repeated": "So it was repeated in ωB97X-V, which gave any structure and vibrations here. ", "saddle_between": "the reactants' complex and the products' complex, by descents in DFT", "imaginary_mode_cm-1": "208i", "enthalpy_over_the_free_reactants_at_298_K_kJ_mol": {"ωB97M-V": 76.7, "PW6B95-D3(BJ)": 72.0, "PBE0-D3(BJ)": 77.8, "r²SCAN-D4": 79.6, "CCSD(T)": 72.7, "range": "7.6 kJ/mol, 10% of their mean size", "signs": "agree"}, "of_which_zero_point_kJ_mol": 5.1, "entropy_at_298_K_J_mol_K": -152.0, "parting": ["Mo–F 2.10 Å, order 0.37", "Si–H 1.68 Å, order 0.44"], "forming": ["Mo–H 1.85 Å, order 0.50", "Si–F 1.97 Å, order 0.43"], "other_bonds_between_the_two": ["Mo–Si 3.04 Å, order 0.23"], "charge_on_the_first_reactants_atoms_e": -0.02, "structure_Å": "Mo 0.00 0.00 0.00; F 1.70 0.54 -0.37; F -0.51 -0.08 -2.03; F 0.28 -1.78 -0.31; F -0.77 1.66 -0.19; O -0.15 -0.10 1.63; Si -3.14 1.35 -2.70; H -3.45 2.29 -1.59; H -2.15 1.96 -3.62; H -4.40 1.04 -3.43; Si -2.37 -0.65 -1.77; H -1.76 -0.53 -0.22; H -2.00 -1.83 -2.59; H -3.56 -1.17 -1.00"}], "lowest_complexes_found": [{"what": "the products' complex", "enthalpy_over_the_free_reactants_at_298_K_kJ_mol": {"ωB97M-V": -42.7, "PW6B95-D3(BJ)": -38.7, "PBE0-D3(BJ)": -26.1, "r²SCAN-D4": -17.6, "range": "25.1 kJ/mol, 80% of their mean size", "signs": "agree"}, "entropy_at_298_K_J_mol_K": -135.6, "parting": ["Mo–F 2.52 Å, order 0.15", "Si–H 4.06 Å, order 0.00"], "forming": ["Mo–H 1.68 Å, order 0.92", "Si–F 1.65 Å, order 0.88"], "charge_on_the_first_reactants_atoms_e": -0.13}]}], "rates": {"°C": [100, 200, 300, 400], "log10_rate_constant_cm3_per_molecule_and_s": {"ωB97M-V": [-25.2, -22.8, -21.2, -20.1], "PW6B95-D3(BJ)": [-24.5, -22.3, -20.8, -19.8], "PBE0-D3(BJ)": [-25.3, -22.9, -21.3, -20.2], "r²SCAN-D4": [-25.6, -23.1, -21.5, -20.3], "CCSD(T)": [-24.6, -22.4, -20.9, -19.8], "range": [1.1, 0.8, 0.7, 0.5]}, "ωB97M-V_log10_chance_per_collision": [-15.7, -13.4, -11.8, -10.8], "ωB97M-V_limited_at_300_°C_by": "a saddle", "ωB97M-V_tunnelling_factor_at_the_highest_saddle": [1.0, 1.0, 1.0, 1.0]}, "run_times": ["search over shapes, conformers and spins, with the learned potential OrbMol-v2, 4 runs (6 to 8 atoms): 16 to 22 s each on 4 vCPUs (AMD EPYC, Intel Xeon).", "ωB97X-D3(BJ) relaxations and vibrations, and single points in four functionals, in PySCF, 2 runs (6 atoms): 120 to 175 s each on 8 vCPUs (AMD EPYC).", "ωB97X-D3(BJ) relaxations and vibrations, and single points in four functionals, in PySCF, 2 runs (8 atoms): 60 to 95 s each on 4 vCPUs (AMD EPYC).", "search for a reaction's path, with the learned potential OrbMol-v2, 2 runs (14 atoms): 302 to 538 s each on 16 vCPUs (AMD EPYC, Intel Xeon).", "ωB97X-D3(BJ) saddle search and vibrations, and single points in four functionals, in PySCF (14 atoms): 1,847 s on 16 vCPUs (AMD EPYC).", "ωB97X-V saddle search and vibrations, and single points in four functionals, in PySCF (14 atoms): 3,043 s on 32 vCPUs (AMD EPYC).", "ωB97X-D3(BJ) relaxation of a complex, its vibrations, and single points in four functionals, in PySCF (14 atoms): 727 s on 16 vCPUs (AMD EPYC).", "CCSD(T) in a triple-zeta basis, and MP2 in that and a quadruple-zeta one, in PySCF (14 atoms): 2,541 s on 32 vCPUs (AMD EPYC).", "CCSD(T) in a triple-zeta basis, and MP2 in that and a quadruple-zeta one, in PySCF, 2 runs (6 atoms): 300 to 485 s each on 8 vCPUs (AMD EPYC, Intel Xeon).", "CCSD(T) in a triple-zeta basis, and MP2 in that and a quadruple-zeta one, in PySCF, 2 runs (8 atoms): 59 to 89 s each on 4 vCPUs (AMD EPYC)."]}